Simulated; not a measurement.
{"formula": "ZnAu2O4", "space_group": "I4_1/a", "property": "elastic stiffness", "method": {"name": "r²SCAN, from the stresses under small strains with the atoms relaxed, at 0 K", "program": "dft", "known_error": "In our tests of r²SCAN on semiconductors and insulators without moments, the bulk modulus was typically 6% from the measured one (167 crystals), and the shear modulus 4%, mostly too high (57)."}, "notes": ["The values leave out spin–orbit coupling.", "The remaining notes are on the crystal's structure and ground state.", "The gap of an oxide of Zn, Cd, In or tetravalent Sn in r²SCAN is often half the real one."], "caution": "Some of these results are doubtful; see the notes after them.", "structure": {"origin_choice": 2, "cell": {"a": 5.663, "c": 10.441}, "sites": [["Au", "8c", 0, 0, 0], ["Zn", "4b", 0, 0.25, 0.625], ["O", "16f", 0.1947, 0.0571, 0.8411]], "relaxed_in": "r²SCAN", "starting_structure": "a guess, made by putting other elements into a structure that a learned potential had relaxed, and scaling its cell"}, "values": {"bulk_modulus_GPa": null, "shear_modulus_GPa": null, "young_modulus_GPa": null, "poisson_ratio": null, "elastically_stable": null, "elastic_constants_GPa": null, "density_g_per_cm3": 10.4}, "ground_state": {"method": "r²SCAN", "program": "dft", "energy_above_hull_meV_per_atom": 49, "magnetic_order": "none"}, "notes_on_the_results": {"notes": ["Two cells with opposite strains lie on average 0.04 meV per atom lower than they would if their stress were linear in the strain, so the stresses give no reliable elastic constants. That happens where the structure is a shallow saddle at 0 K, so that a small strain of either sign tips its atoms off their places.", "A linear fit to the stresses all the same gives, in GPa, C₁₁ = 232, C₁₂ = 86.9, C₁₃ = 60.5, C₃₃ = 179, C₄₄ = 41.0, C₆₆ = −11.5, C₁₆ = 33.7 (atoms relaxed under strains of about 1%, x along a and y in the plane of a and b). By those the crystal would be mechanically unstable, but such a fit can't show that it is. These numbers may be far off, and don't count as results.", "The remaining notes are on the crystal's structure and ground state.", "The crystal lies 49 meV per atom above another structure of this formula, one from our own calculations in space group C2/m."]}, "run_times": {"this_property": ["r²SCAN relaxation in a fixed cell for the elastic constants, 5 runs (14 atoms, 5×5×5 k-mesh): from 3 s (1 step) to 25 s (5 steps) on 16 vCPUs (AMD EPYC), summing to 78 s."]}}